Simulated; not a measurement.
{"property": "nucleation of a metal on a surface: a small cluster, flat against heaped", "metal": "Sb", "atoms": 5, "substrate": "hydroxylated monoclinic HfO₂(-111), with 2.3 terminal OH and 2.3 bridging OH per nm²", "series": ["Sb clusters on hydroxylated monoclinic HfO₂(-111), with 2.3 terminal OH and 2.3 bridging OH per nm², by the number of atoms", "Clusters of 5 atoms on hydroxylated monoclinic HfO₂(-111), with 2.3 terminal OH and 2.3 bridging OH per nm², by the metal", "Clusters of 5 Sb atoms, by the substrate"], "slab": "The slab was cut from the bulk crystal, with 3 trilayers, of which the lowest is held. Water was split on it, at places that were sought with the learned potential PET-MAD and ranked in r²SCAN+rVV10. Its back has the same ending, which is held too. Its cell has 126 atoms. A terminal OH can lean over to bridge two Hf at almost no change of energy, so an adsorbate can move it. On the like face of ZrO₂ every OH is bridging.", "method": "Plane-wave PAW DFT, with a dipole correction, a 2×2 k-mesh and 0.03 eV of Gaussian smearing, from which the energies are extrapolated to none. r²SCAN+rVV10 (cutoff 570 eV) chose the structures. PBEsol (510 eV) and rev-vdW-DF2 (510 eV) relaxed those again wherever they give a value, with no wider search. All are on r²SCAN+rVV10's lattice. In the DFT code each final energy had a search for lower electronic states with collinear spins, which doesn't try every magnetic order. There is no spin–orbit, zero-point or thermal term, and no vibrations were calculated. The free atom is in each method's lowest state, which needn't be the real atom's.", "search": "The learned potentials PET-MAD-S v1.6.0 and PET-OMat-S v1.0.0 (with D3) and a third one relaxed 470 random, grown and altered starts, and any that split or came within 4.3 Å of its periodic image was dropped. r²SCAN+rVV10 at 450 eV on a 1×1 k-mesh shifted off Γ began to relax 26 of their low structures, and went on with 9, of which 4 had the full settings. A potential also chose some of the relaxations' steps, but every structure here ends on DFT's own forces (at most 0.06 eV/Å, or 0.08 in the other relaxed methods).", "definitions": "A cluster is heaped if an atom sits on top of others, or stands over 1.2 Å above one and clearly further from the slab, so an upright one counts. Any other is called flat, and can be tilted, puckered or even three-dimensional. Either may be a saddle. One under which a bond of the slab has parted counts apart, as reacted. Reactions, alloying and defects weren't searched for. But for their difference, the energies are of the lower of flat and heaped, and a positive binding is a gain.", "known_errors": "This method missed our own marks against measurements. In r²SCAN+rVV10, dimers' binding on metals had a median error of 47% (0.09 eV; always guessing the measured median gives 34%), too strong in 6 of 14, with the right sign in 10 of 11 changes over 0.1 eV. Lone atoms' binding, nearly all on metals, had a median error of 26% (0.53 eV; always guessing the measured median gives 15%), too strong in 21 of 26, with the right sign in 48 of 62 changes over 0.1 eV. Whether the flat cluster of six is the lower gave the observed wetting in 50 of 59 pairs, and wrongly said 'wets' in 9 and 'does not wet' in 0, while guessing that metals alone are wetted gets 50. No nitride, silica or passivated face was among these. A search of twice the effort from another seed, on 25 random pairs of this sort, ended over 0.1 eV lower for 8 of 129 structures and as much higher for 1 (by at most 1.2 eV, or 11% of that one's binding against free atoms). It found 6 forms that the first hadn't, and missed 3. With a denser mesh (and a metal one layer thicker) or a wider sheet, the binding per atom of 12 clusters of four against free atoms moved by at most 0.09 eV (2%). Heaped less flat moved by at most 0.11 eV (10% of its mean size), but for one case whose new search missed the lowest heap, by 2.0 eV.", "energies_eV": {"heaped less flat, for the whole cluster (positive if flat is lower)": {"r²SCAN+rVV10": -1.58, "rev-vdW-DF2": -1.62}, "binding per atom, against lone adatoms": {"r²SCAN+rVV10": 1.45, "PBEsol": 1.68, "rev-vdW-DF2": 1.51}, "binding of the last atom, against a lone adatom": {"r²SCAN+rVV10": 0.97, "PBEsol": 1.12, "rev-vdW-DF2": 1.0}, "binding per atom, against free atoms": {"r²SCAN+rVV10": 2.35, "PBEsol": 2.58, "rev-vdW-DF2": 2.46}, "binding against two clusters, of 3 and 2 atoms": {"r²SCAN+rVV10": 1.21, "PBEsol": 1.42, "rev-vdW-DF2": 1.29}}, "agreement_on_the_sign": {"heaped less flat, for the whole cluster (positive if flat is lower)": "all 2 methods agree", "binding per atom, against lone adatoms": "all 3 methods agree"}, "changes_of_form": ["In PBEsol the flat cluster reacted with the surface."], "structures_in_r²SCAN+rVV10": {"surface_cell_ang": [[11.87, 0.0], [-4.94, 11.03]], "flat": {"shape": "planar", "raised_atoms": 0, "distances_between_neighbours_ang": [2.72, 2.74, 2.75, 2.79, 2.81, 3.61], "each_atom's_nearest_in_the_slab_ang": ["H 2.96, Hf 3.15, O 3.32", "H 3.60", "O 2.19", "Hf 3.18, O 3.20, H 3.37, O 3.38, H 3.40", "O 2.33"], "heights_over_the_clean_slab's_highest_atom_but_H_ang": [1.35, 2.13, 2.09, 1.53, 1.43], "largest_move_of_a_slab_atom_but_H_ang": 0.25, "bader_charge_e": 0.23, "atoms'_Hirshfeld_moments_muB": [0.0, 0.0, 0.0, 0.8, 0.0], "moment_of_the_cell_muB": 1.0, "highest_filled_and_lowest_empty_level_on_the_mesh_from_the_vacuum_eV": [-5.18, -4.15], "binding_within_the_cluster_lifted_off_and_frozen_eV": 8.13, "binding_of_that_frozen_cluster_to_the_slab_eV": 2.03, "distance_to_its_periodic_image_ang": 6.0, "atoms_from_its_middle_ang": ["Sb -1.61 -1.24 -0.36", "Sb 2.41 -0.27 0.42", "Sb 0.77 -2.53 0.38", "Sb -1.62 3.10 -0.17", "Sb 0.04 0.95 -0.28"], "nearest_slab_atoms_ang": ["O 1.36 -3.21 -1.61", "O 0.67 1.86 -2.33", "H 2.33 -3.29 -1.52", "H 1.18 2.70 -2.00", "H -3.79 0.64 -1.05", "Hf -1.68 -1.29 -3.51", "Hf -1.21 2.70 -3.30", "O -2.27 4.62 -2.92", "H 0.39 -4.84 -1.91", "O -2.93 -2.92 -2.90"]}, "heaped": {"shape": "three-dimensional", "raised_atoms": 2, "distances_between_neighbours_ang": [2.82, 2.82, 2.83, 2.84, 2.87, 2.87, 2.87], "each_atom's_nearest_in_the_slab_ang": ["H 2.90, O 3.20", "H 3.33", "H 3.00, O 3.20, Hf 3.39", "H 4.74", "H 3.78"], "heights_over_the_clean_slab's_highest_atom_but_H_ang": [1.64, 1.84, 1.38, 4.03, 3.42], "largest_move_of_a_slab_atom_but_H_ang": 0.09, "bader_charge_e": 0.15, "atoms'_Hirshfeld_moments_muB": [0.7, 0.1, 0.0, 0.1, 0.0], "moment_of_the_cell_muB": 1.0, "highest_filled_and_lowest_empty_level_on_the_mesh_from_the_vacuum_eV": [-5.01, -3.85], "binding_within_the_cluster_lifted_off_and_frozen_eV": 10.58, "binding_of_that_frozen_cluster_to_the_slab_eV": 1.16, "distance_to_its_periodic_image_ang": 8.9, "atoms_from_its_middle_ang": ["Sb -1.49 1.64 -0.82", "Sb 1.74 -0.69 -0.63", "Sb -1.02 -1.13 -1.08", "Sb 0.07 -1.27 1.57", "Sb 0.71 1.46 0.96"], "nearest_slab_atoms_ang": ["H -3.68 0.03 -1.83", "O 0.71 1.38 -3.13", "O -2.00 0.22 -3.82", "H 2.10 -3.72 -1.95", "H 1.21 2.14 -2.72", "Hf -1.05 2.16 -4.10", "Hf -1.57 -1.82 -4.35"]}}, "lone_adatom": {"binding_against_the_free_atom_eV": {"r²SCAN+rVV10": 0.89, "PBEsol": 0.9, "rev-vdW-DF2": 0.94}, "in_r²SCAN+rVV10": {"each_atom's_nearest_in_the_slab_ang": ["O 2.14"], "heights_over_the_clean_slab's_highest_atom_but_H_ang": [1.11], "largest_move_of_a_slab_atom_but_H_ang": 0.54, "bader_charge_e": 0.09, "atoms'_Hirshfeld_moments_muB": [0.9], "moment_of_the_cell_muB": 1.0, "highest_filled_and_lowest_empty_level_on_the_mesh_from_the_vacuum_eV": [-4.69, -3.23]}}, "free_atom's_unpaired_electrons": {"r²SCAN+rVV10": 3.0, "PBEsol": 3.0, "rev-vdW-DF2": 3.0, "HSE06+D3(BJ)": 3.0}, "clean_slab_in_r²SCAN+rVV10": {"band_edges_from_the_vacuum_on_a_2x2_mesh_through_Gamma_eV": [-7.01, -2.15]}, "other_runs": "Those of the lone adatom, the clean slab and the other references are in this pair's record of two atoms, and each smaller cluster's in its own.", "run_times": ["relaxations with a learned potential, and not DFT, 5 runs (131 atoms): 2 to 26 s each on one shared H100.", "search for a cluster's structures on the learned potential PET-MAD-S v1.6.0 (131 atoms): 1,065 s on 8 vCPUs (AMD EPYC).", "search for a cluster's structures on the learned potential PET-OMat-S v1.0.0 (131 atoms): 889 s on 8 vCPUs (AMD EPYC).", "r²SCAN+rVV10 points of a first look at a cluster, in the DFT code, 14 runs (131 atoms): 13 to 25 s each on one H100.", "r²SCAN+rVV10 points of a first look at a cluster (first steps chosen on PET-MAD-S v1.6.0, corrected to them), in the DFT code, 6 runs (131 atoms): 22 to 45 s each on one H100.", "r²SCAN+rVV10 points of a first look at a cluster (first steps chosen on PET-OMat-S v1.0.0, corrected to them), in the DFT code, 6 runs (131 atoms): 20 to 29 s each on one H100.", "r²SCAN+rVV10 points that relax a cluster, in the DFT code, 6 runs (131 atoms): 11 to 66 s each on one H100.", "r²SCAN+rVV10 points that relax a cluster (first steps chosen on PET-OMat-S v1.0.0, corrected to them), in the DFT code, 2 runs (131 atoms): 36 to 44 s each on one H100.", "r²SCAN+rVV10 points that relax a cluster (first steps chosen on PET-MAD-S v1.6.0, corrected to them), in the DFT code (131 atoms): 87 s on one H100.", "r²SCAN+rVV10 points that relax a cluster, with the search for lower states (first steps chosen on PET-OMat-S v1.0.0, corrected to them), in the DFT code (131 atoms): 79 s on one H100.", "r²SCAN+rVV10 points that relax a cluster, with the search for lower states (first steps chosen on PET-MAD-S v1.6.0, corrected to them), in the DFT code (131 atoms): 74 s on one H100.", "r²SCAN+rVV10 points that relax a cluster, with the search for lower states, in the DFT code, 2 runs (131 atoms): 36 to 42 s each on one H100.", "PBEsol points that relax a cluster, with the search for lower states (first steps chosen on PET-OMat-S v1.0.0, corrected to them), in the DFT code (131 atoms): 89 s on one H100.", "rev-vdW-DF2 points that relax a cluster, with the search for lower states (first steps chosen on PET-OMat-S v1.0.0, corrected to them), in the DFT code (131 atoms): 57 s on one H100.", "r²SCAN+rVV10 single points of a cluster lifted off its slab, with the search for lower states, in the DFT code, 2 runs (5 atoms): 13 to 14 s each on one H100.", "PBEsol points that relax a cluster, with the search for lower states, in the DFT code (131 atoms): 35 s on one H100.", "rev-vdW-DF2 points that relax a cluster, with the search for lower states, in the DFT code (131 atoms): 32 s on one H100."]}